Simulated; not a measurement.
{"formula": "FrZnBr3", "space_group": "C2/m", "property": "effective masses", "method": {"name": "r²SCAN+rVV10 without spin–orbit coupling or phonons, as the bare bands' conductivity masses, averaged over each edge's carriers at 300 K", "program": "The DFT code and BoltzTraP2 26.3.1", "known_error": "In our tests against HSE06 with spin–orbit coupling, r²SCAN's mean masses were 8% off for the electrons of 12 semiconductors and 13% off for the holes of nine, which were mostly too light."}, "notes": ["A carrier's mass is the harmonic mean over directions.", "The distance to the next band is the least at one k-point, among the states within 0.1 eV of the edge.", "Spin–orbit coupling on its heavy atoms can change the masses markedly.", "The remaining notes are on the crystal's structure and ground state.", "Nearly all the compounds of Fr from which the hull is built are copies of like elements' compounds, so a missing competing phase is likelier than usual.", "The gap of a halide in r²SCAN+rVV10 is typically 25 to 35% too narrow, by our tests.", "With spin–orbit coupling a gap in r²SCAN+rVV10 is usually too narrow, so it needn't be nearer the real one than the gap without."], "values": {"electron_mass_mₑ": 0.34, "electron_masses_by_direction_mₑ": {"at 23° from the normal to the ab plane": 0.38, "across that direction": 0.33}, "electron_density_of_states_mass_mₑ": 0.34, "effective_density_of_conduction_states_at_300_K_per_cm3": 4.9e+18, "conduction_bottom_at": "Γ", "distance_to_the_next_conduction_band_eV": 1.02, "hole_mass_mₑ": 1.7, "hole_masses_by_direction_mₑ": {"at 6° from [10−1]": 0.82, "along b": 2.4, "at 31° from [101]": 7.0}, "hole_density_of_states_mass_mₑ": 2.2, "effective_density_of_valence_states_at_300_K_per_cm3": 8.1e+19, "valence_top_at": "Γ", "distance_to_the_next_valence_band_eV": 0.13}, "structure": {"cell": {"a": 11.791, "b": 10.193, "c": 5.881, "beta": 89.86}, "sites": [["Fr", "4i", 0.1755, 0, 0.7357], ["Zn", "4g", 0, 0.339, 0], ["Br", "4i", 0.3911, 0, 0.2254], ["Br", "8j", 0.1175, 0.2126, 0.2394]], "relaxed_in": "r²SCAN+rVV10", "starting_structure": "a guess, made by putting other elements into another crystal's structure, with its cell estimated from like compounds, by learned potentials and a fit to DFT's volumes"}, "ground_state": {"method": "r²SCAN+rVV10", "program": "dft", "energy_above_hull_meV_per_atom": 0, "magnetic_order": "none"}, "run_times": {"this_property": ["r²SCAN+rVV10 single point with band energies, 6 runs (10 atoms, 30 k-points): from 17 s (bands at 55 k-points) to 53 s (bands at 320 k-points) on 16 vCPUs (Intel Xeon), summing to 3.5 min.", "BoltzTraP2, band interpolation and Boltzmann transport (10 atoms, 7 bands, 614 irreducible k-points): 17 s on 4 vCPUs (AMD EPYC).", "Together these used 57 vCPU-minutes."]}}